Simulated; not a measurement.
{"title": "Ordered monolayers of R–PO(OH)₂ (R = dodecyl) on bare TiC(100)", "method": "Plane-wave PAW DFT in VASP 6.6.1, at 0 K with no vibrations. rev-vdW-DF2 relaxed the structures, and r²SCAN+rVV10, optB88-vdW and BEEF-vdW are single points on those. The three vdW-DFs use VASP's recommended PAW datasets at 500 eV, and r²SCAN+rVV10 harder ones at 600 eV. The single points have real-space projectors, a dipole correction and on a metal a finer mesh of k-points than the relaxations. Smearing is Gaussian, of 0.15 eV on a metal and otherwise 0.03, and energies are extrapolated to none. At each density, rigid molecules with extended chains were packed from random starts, the learned potential PET-MAD-S with D3 relaxed and varied the best of those, and DFT relaxed the lowest few. The free molecule is the lowest of up to four conformers, with its chain extended. A second search on the potential began from the lowest arrangements of the heads and their protons that it had found with ethyl tails.", "known_errors": "This kind of calculation missed our marks against measured monolayers, each of which was compared at its measured density, or else at the one with the lowest energy per molecule. For 33 layers the change of work function was off by 0.5 to 0.6 eV (69 to 87%, by the functional), mostly too negative, which is about as poor as guessing one value. Only 8 of those were measured from a clean face, and there rev-vdW-DF2 was off by 0.4 eV (56%). The tilts of 22 were off by 23° (109%), mostly too large. The thicknesses of 13 were off by 18%, and the densities of 18 by 19%, both mostly too small. The energies are unchecked. A second, harder search of 55 random layers found a packing over 0.1 eV lower for 3 of them, by up to 0.3 eV (16%). It moved their changes of work function, which depend strongly on the packing, by about 0.14 eV (12%) on average, and by up to 1.6 eV. Finer k-points moved 16 layers' energies by at most 0.02 eV (0.3% on average). The layer is a perfect crystal with at most three molecules in its cell, on a flat face. So small a cell can space the heads unevenly, which overstates a layer's crowding. A real layer has disordered chains, domains and pinholes, and may rebuild the face, as thiolates do on Cu, Ag and Au by binding adatoms. The search started from the stated form of the head, with acidic protons free to move, so another form may be lower. No barrier to forming the layer, or to its falling apart, was calculated. The energies leave out the entropy that a gas loses on binding, and any solvent, so they don't by themselves say which density forms. ", "face": {"name": "bare TiC(100)", "made": "The slab was cut from the bulk crystal, with 4 atomic layers. The lowest 2 are held at the bulk's places. It keeps the lattice constants of r²SCAN+rVV10, and was relaxed again in each layer's own cell.", "known_error": "This slab is thin: with four more planes, two layers' changes of work function moved by 0.10 and 0.06 eV (5 and 19%), and the energy moved by at most 0.05 eV (4%)."}, "molecule": {"formula": "C₁₂H₂₇O₃P", "smiles": "OP(=O)(O)CCCCCCCCCCCC", "R": "dodecyl"}, "equation": "R–PO(OH)₂ → RPO₃H* + ½ H₂", "notation": "* marks what is on the face, and a negative energy is downhill from the clean face and the gas. A tilt is from the face's normal, and the thickness runs from the clean face's highest atom to each molecule's highest, both other than H, and is averaged over the cell's molecules. The change of work function is that of the vacuum level over the face, against that under the slab.", "layers": [{"molecules_per_nm²": 4.29, "area_per_molecule_Å²": 23.3, "molecules_in_the_cell": 2, "k_points": "6×6", "energy_of_the_equation_per_molecule_eV": {"rev-vdW-DF2": -2.7, "r²SCAN+rVV10": -2.85, "optB88-vdW": -3.32, "BEEF-vdW": -2.14}, "energy_per_area_in_rev-vdW-DF2_eV_per_nm²": -11.6, "change_of_work_function_eV": {"rev-vdW-DF2": -0.28, "r²SCAN+rVV10": -0.22, "optB88-vdW": -0.25, "BEEF-vdW": -0.12}, "work_function_of_the_clean_slab_eV": {"rev-vdW-DF2": 4.71, "r²SCAN+rVV10": 4.55, "optB88-vdW": 4.7, "BEEF-vdW": 4.65}, "tilt_of_each_tail_degrees": [41, 40], "thickness_Å": 15.0, "gauche_bonds_within_the_cell's_tails": 0, "each_molecule's_bonds_to_the_face_Å": ["O–Ti 2.01, O–Ti 2.10", "O–Ti 2.03, O–Ti 2.09"], "packings_relaxed_with_the_potential": 236, "DFT's_other_packings_above_it_eV_per_molecule": [0.1, 0.29]}, {"molecules_per_nm²": 3.57, "area_per_molecule_Å²": 28.0, "molecules_in_the_cell": 1, "k_points": "6×10", "energy_of_the_equation_per_molecule_eV": {"rev-vdW-DF2": -2.73, "r²SCAN+rVV10": -2.87, "optB88-vdW": -3.33, "BEEF-vdW": -2.15}, "energy_per_area_in_rev-vdW-DF2_eV_per_nm²": -9.8, "change_of_work_function_eV": {"rev-vdW-DF2": -0.16, "r²SCAN+rVV10": -0.12, "optB88-vdW": -0.15, "BEEF-vdW": -0.03}, "work_function_of_the_clean_slab_eV": {"rev-vdW-DF2": 4.72, "r²SCAN+rVV10": 4.56, "optB88-vdW": 4.71, "BEEF-vdW": 4.66}, "tilt_of_each_tail_degrees": [51], "thickness_Å": 12.7, "gauche_bonds_within_the_cell's_tails": 0, "each_molecule's_bonds_to_the_face_Å": ["O–Ti 2.05, O–Ti 2.07"], "packings_relaxed_with_the_potential": 239, "DFT's_other_packings_above_it_eV_per_molecule": [0.0, 0.05]}, {"molecules_per_nm²": 3.06, "area_per_molecule_Å²": 32.7, "molecules_in_the_cell": 2, "k_points": "4×6", "energy_of_the_equation_per_molecule_eV": {"rev-vdW-DF2": -2.57, "r²SCAN+rVV10": -2.72, "optB88-vdW": -3.17, "BEEF-vdW": -2.08}, "energy_per_area_in_rev-vdW-DF2_eV_per_nm²": -7.9, "change_of_work_function_eV": {"rev-vdW-DF2": -0.24, "r²SCAN+rVV10": -0.2, "optB88-vdW": -0.22, "BEEF-vdW": -0.13}, "work_function_of_the_clean_slab_eV": {"rev-vdW-DF2": 4.69, "r²SCAN+rVV10": 4.55, "optB88-vdW": 4.7, "BEEF-vdW": 4.65}, "tilt_of_each_tail_degrees": [57, 59], "thickness_Å": 11.3, "gauche_bonds_within_the_cell's_tails": 0, "each_molecule's_bonds_to_the_face_Å": ["O–Ti 1.99, O–Ti 2.05", "O–Ti 2.03, O–Ti 2.10"], "packings_relaxed_with_the_potential": 239, "DFT's_other_packings_above_it_eV_per_molecule": [0.07, 0.09]}], "between_the_densities": {"molecules_per_nm²_with_the_lowest_energy_per_molecule": {"rev-vdW-DF2": 3.57, "r²SCAN+rVV10": 3.57, "optB88-vdW": 3.57, "BEEF-vdW": 3.57}, "one_density_is_within_0.05_eV_of_the_lowest_in_every_method": true, "energy_of_each_added_molecule_eV": {"from 3.06 to 3.57 per nm²": {"rev-vdW-DF2": -3.7, "r²SCAN+rVV10": -3.8, "optB88-vdW": -4.3, "BEEF-vdW": -2.6}, "from 3.57 to 4.29 per nm²": {"rev-vdW-DF2": -2.6, "r²SCAN+rVV10": -2.8, "optB88-vdW": -3.3, "BEEF-vdW": -2.1}}, "note": "An added molecule's energy is a small difference between two layers, which magnifies their errors several times."}, "structure_of_one_layer": {"molecules_per_nm²": 4.29, "cell_Å": [[5.931, 3.389, 0.0], [-3.389, 5.931, 0.0], [0.0, 0.0, 42.0]], "atoms_Å": ["Ti -0.42 2.12 1.00 held", "C 1.69 2.54 1.00 held", "Ti 1.69 2.54 3.16 held", "C 3.81 2.97 3.16 held", "Ti 3.81 2.97 5.34", "C -0.00 0.01 5.30", "Ti -0.00 -0.02 7.56", "C 2.99 7.23 7.43", "Ti 1.27 4.66 1.00 held", "C 3.39 5.08 1.00 held", "Ti 3.39 5.08 3.16 held", "C -0.42 2.12 3.16 held", "Ti -0.42 2.10 5.32", "C 1.70 2.53 5.31", "Ti 1.69 2.55 7.54", "C -1.24 6.33 7.46", "Ti 2.97 7.20 1.00 held", "C -0.85 4.24 1.00 held", "Ti -0.85 4.24 3.16 held", "C 1.27 4.66 3.16 held", "Ti 1.29 4.67 5.32", "C 3.38 5.08 5.30", "Ti 3.41 5.10 7.56", "C 3.81 2.96 7.48", "Ti -1.27 6.36 1.00 held", "C 0.85 6.78 1.00 held", "Ti 0.85 6.78 3.16 held", "C 2.97 7.20 3.16 held", "Ti 2.95 7.20 5.32", "C -0.85 4.24 5.30", "Ti -0.85 4.23 7.36", "C -0.44 2.15 7.43", "Ti 3.81 2.97 1.00 held", "C 0.00 0.00 1.00 held", "Ti 0.00 0.00 3.16 held", "C -1.27 6.36 3.16 held", "Ti -1.28 6.37 5.33", "C 0.85 6.78 5.31", "Ti 0.84 6.77 7.55", "C 1.25 4.63 7.46", "O 0.08 0.18 9.56", "P 0.96 1.11 10.40", "O 1.49 2.35 9.62", "O 2.19 0.32 11.00", "C 0.01 1.70 11.81", "C 0.80 2.30 12.98", "C -0.07 3.28 13.76", "C 0.64 3.99 14.92", "C -0.29 4.97 15.64", "C 0.34 5.69 16.83", "C -0.63 6.62 17.56", "C -0.02 7.34 18.76", "C -1.00 8.26 19.48", "C -0.40 8.96 20.70", "C -1.37 9.91 21.40", "C -0.77 10.60 22.62", "H 3.04 0.45 10.45", "H -0.66 2.46 11.36", "H -0.65 0.87 12.13", "H 1.70 2.82 12.62", "H 1.16 1.48 13.64", "H -0.96 2.76 14.16", "H -0.44 4.05 13.06", "H 1.52 4.54 14.52", "H 1.04 3.25 15.64", "H -1.19 4.41 16.00", "H -0.67 5.71 14.92", "H 1.22 6.27 16.48", "H 0.74 4.95 17.54", "H -1.51 6.04 17.89", "H -1.02 7.37 16.84", "H 0.86 7.93 18.43", "H 0.37 6.59 19.47", "H -1.89 7.68 19.79", "H -1.38 9.02 18.77", "H 0.50 9.53 20.39", "H -0.04 8.20 21.42", "H -1.73 10.66 20.68", "H -2.27 9.34 21.71", "H -1.49 11.29 23.09", "H 0.13 11.19 22.34", "H -0.45 9.87 23.38", "O 1.04 6.63 9.62", "P 2.09 5.78 10.40", "O 3.29 5.34 9.57", "O 1.36 4.52 11.00", "C 2.63 6.71 11.84", "C 1.51 7.35 12.66", "C 2.08 8.01 13.92", "C 1.06 8.86 14.69", "C 1.68 9.55 15.91", "C 0.71 10.47 16.65", "C 1.36 11.19 17.84", "C 0.41 12.14 18.57", "C 1.06 12.85 19.76", "C 0.12 13.79 20.50", "C 0.78 14.49 21.69", "C -0.17 15.44 22.43", "H 1.42 3.68 10.42", "H 3.21 6.00 12.46", "H 3.33 7.48 11.47", "H 0.75 6.60 12.94", "H 0.98 8.10 12.04", "H 2.94 8.65 13.64", "H 2.49 7.23 14.59", "H 0.21 8.23 15.01", "H 0.63 9.62 14.01", "H 2.56 10.14 15.59", "H 2.07 8.78 16.61", "H -0.16 9.89 17.00", "H 0.31 11.22 15.94", "H 2.24 11.76 17.48", "H 1.75 10.44 18.55", "H -0.48 11.57 18.92", "H 0.02 12.90 17.86", "H 1.94 13.41 19.41", "H 1.45 12.09 20.46", "H -0.77 13.23 20.86", "H -0.27 14.56 19.80", "H 1.16 13.73 22.40", "H 1.67 15.05 21.34", "H 0.33 15.95 23.27", "H -1.04 14.90 22.83", "H -0.56 16.22 21.75"]}, "run_times": ["rev-vdW-DF2 relaxation of a molecule in VASP, with the learned potential PET-MAD-S choosing the steps, 4 runs (43 atoms): 391 to 605 s each on 32 vCPUs (AMD EPYC, Intel Xeon).", "single points of a molecule in VASP, in rev-vdW-DF2, optB88-vdW, BEEF-vdW (43 atoms): 412 s on 32 vCPUs (AMD EPYC).", "single points of a molecule in VASP, in r²SCAN+rVV10 (43 atoms): 683 s on 32 vCPUs (AMD EPYC).", "rev-vdW-DF2 relaxation of a molecule in VASP, with the learned potential PET-MAD-S choosing the steps (2 atoms): 160 s on 8 vCPUs (AMD EPYC).", "single points of a molecule in VASP, in rev-vdW-DF2, optB88-vdW, BEEF-vdW (2 atoms): 206 s on 8 vCPUs (AMD EPYC).", "single points of a molecule in VASP, in r²SCAN+rVV10 (2 atoms): 183 s on 8 vCPUs (AMD EPYC).", "search over packings with the learned potential PET-MAD-S and D3, 12 runs (64 to 140 atoms): 314 to 1,004 s each on 32 vCPUs (AMD EPYC, Intel Xeon).", "rev-vdW-DF2 relaxation in VASP, with the learned potential PET-MAD-S choosing the steps, 13 runs (56 to 140 atoms): 1,348 to 8,169 s each on 32 vCPUs (AMD EPYC, Intel Xeon).", "rev-vdW-DF2 relaxation in VASP, with the learned potential PET-MAD-S choosing the steps, 5 runs (24 to 40 atoms): 1,058 to 2,509 s each on 16 vCPUs (AMD EPYC, Intel Xeon).", "single points in VASP, in rev-vdW-DF2, optB88-vdW, BEEF-vdW, 5 runs (56 to 140 atoms): 1,770 to 3,564 s each on 32 vCPUs (AMD EPYC).", "single points in VASP, in rev-vdW-DF2, optB88-vdW, BEEF-vdW, 3 runs (24 to 40 atoms): 1,836 to 3,763 s each on 16 vCPUs (AMD EPYC, Intel Xeon).", "single points in VASP, in r²SCAN+rVV10, 6 runs (24 to 140 atoms): 1,918 to 12,135 s each on 32 vCPUs (AMD EPYC).", "single points in VASP, in rev-vdW-DF2, with spin, 3 runs (66 to 140 atoms): 963 to 2,104 s each on 32 vCPUs (AMD EPYC).", "search over packings with the learned potential PET-MAD-S and D3, 6 runs (36 to 66 atoms): 153 to 528 s each on 16 vCPUs (AMD EPYC, Intel Xeon)."]}